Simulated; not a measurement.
{"film": "amorphous Ga–Zn oxide (Ga:Zn = 1:2)", "defect": "one Cl in place of an O", "method": "Plane-wave PAW DFT in our DFT code, at the one k-point (¼, ¼, ¼) and at the film's own fixed lattice. r²SCAN found the structures, with the middle of a smooth cutoff at 330 eV in the searches and then at 540 eV. HSE06, DD-PBE0 and HISS are single points at those structures, at 510 eV. DD-PBE0 has 1/ε∞ = 0.302 of exact exchange, by the film's calculated ε∞, and HISS is a double range-separated hybrid. An even number of electrons was relaxed without spin, and then tested for a lower magnetic state in r²SCAN, but not in the hybrids. \"HSE06, relaxed\" is no single point, but has each structure converged again in HSE06. At each charge DFT relaxed starting structures about the site. Where a first round of those gave a form of the wanted sort, with an even number of electrons, a learned potential proposed more. The lowest form of that sort was taken, which needn't be the lowest in the cell. Where hops were searched, it then settled, step by step, into any lower minimum that it reaches with its charge kept, either over less than 0.2 eV or, if that minimum is no hop away, by a way no higher than its lowest hop. The film wasn't annealed about it. At +1 it's the ion Cl⁻ at the chosen O's site, or within 2.5 Å of it. At −1, r²SCAN searched for a form that traps two further electrons on metals, of which one lies within 4.2 Å of that site or of the ion. Where there is none, or the level (+1/−1) lies over the conduction edge, it's a shallow donor as far as this search shows, and any such trap is at most metastable. Its starts had the ion at or beside its site, so that form and level are for an ion that has had no time to diffuse away. Parting into a neutral vacancy and a distant ion is often lower, and is estimated apart, where both were calculated. That adds the vacancy's formation energy to that of the added ion that is its cell's lowest in r²SCAN, with no interaction or barrier. Charge 0 wasn't searched, since all three traps of one electron that we tested gave it to the band in a larger cell. A hop moves the defect by over 1.5 Å, or changes which anions are bonded to each other. It keeps its charge all the way, and in r²SCAN has a barrier back of at least 0.15 eV. Ways on which the charge leaves for a band weren't aimed at, and don't count. A move of under 2.5 Å counts only if the ion both loses a metal and gains one. Changing places with an O was hardly searched. A hop may only cross the void that it's in, and leaving that can take several times as much, so the lowest doesn't show how mobile it is. Its hops were aimed at places between the film's atoms. Most leave its own site vacant, though an O may move in. Those by way of a second vacancy, which may be far lower, weren't searched. A hop's barrier is r²SCAN's highest saddle over the start, with no zero-point energy or correction for images. Where it has several, those within 0.1 eV of that one were tested too, and some lower ones, as where its prefactor is large. Its rate adds the waiting time over any of them that lengthens the wait by a quarter or more in some method. An untested one may still be the slowest. A rate is along that one way, and counts no time in any minimum but the start. A hop's end may fall further. A single hop may be undone, so these aren't the activation energies of diffusion. Rates are from harmonic transition-state theory with quantum modes and no thermal expansion, times Skodje and Truhlar's tunnelling factor for a parabolic barrier. A prefactor is one saddle's rate divided by exp(−barrier/kT), so it includes the zero-point energy, which the barrier leaves out. Every method's rate has r²SCAN's prefactor, in which any other mode within 15 cm⁻¹ of zero counts as 15. A hop is a site's lowest of its sort in r²SCAN, even where the defect would sooner ionise. A site has no value where none of that sort was converged, and may have none where its search suggests a lower one, so those that have one needn't be typical. Nor has it one in a method in which the hop is shallow, with a filled level at its start or a counted saddle over the conduction edge or within 0.3 eV of it. Of a site's hops that end with the same sort of bonds among anions, only the lowest counts, and none does where a lower way was left unjoined. Two sites that lead to one form and hop count once. Each quantity is over the sites that have it in all the methods shown, if there are at least four, and a method that lacks over a fifth of its sites isn't shown. Any groups are by the metals about the defect's anion at the start.", "film's_making": "The film is modelled by 7 cubic, periodic and stoichiometric cells of 156 atoms, with no surface and no hydrogen of their own. A learned potential cooled each from a melt, at 30 K/ps from 1,900 to 700 K, at no pressure. Most compositions were cooled more slowly, but those like this one then tend to crystallise. 1 more of this film's cells was dropped for beginning to crystallise. r²SCAN relaxed the cells to zero pressure, though a cube keeps a shear stress of about 1 GPa, and aged them: it put a vacancy (neutral, and +2) or a proton at each O, or a hydride beside each metal atom, relaxed, undid that and relaxed again, and kept any form that was over 0.04 eV lower with no O–O or metal–metal bond. A wider search can still find lower ones. A sputtered or ALD film isn't made so, and its structure may differ.", "known_errors": {"hops": "At 14 sites of seven such defects in two compositions, r²SCAN's search was repeated with about twice the starts and paths. Two, of F and Cl in an O's place, found lower starts and hadn't ended. Of the others' 14 lowest barriers, eight stayed within 0.05 eV, and six fell, by 3 to 23%, so a lower hop is often missed. Converged again in cells four times as large, in r²SCAN at the lower cutoff, 13 barriers moved by 0.06 eV (root mean square; 4% of their mean), and one of them by about 20%. Another, which moves 26 atoms, didn't converge there. At the same structures, 94 r²SCAN barriers, none of them O₂'s, differed in VASP by 0.05 eV (root mean square; 4% of their mean), and the oxide ion's by 9%. Against the RPA at the same structures, 131 barriers of F, Cl, N₂ and the oxide ion differed by 8% in r²SCAN, 4% in HSE06, 5% in DD-PBE0 and 14% in HISS (root mean squares, over their mean of 1.3 eV). These defects' prefactors weren't tested, and nor was the harmonic approximation."}, "lab_check": {"hops": "We know of no measured barrier or rate that is surely this defect's, so these values are unchecked."}, "density_g/cm³": 5.14, "sites": "7 in 7 cells, each an O that was chosen at random, apart from its cell's others", "of_which_are_in_a_lower_form_of_their_cell,_to_which_the_defect_led,_and_needn't_be_typical": 1, "sites_at_which_a_hop_was_found,_by_charge": {"+1": 7}, "the barrier of the lowest hop found at charge +1 (Cl moves to another place), in eV": {"sites": 6, "mean": {"r²SCAN": 1.77, "HSE06": 1.86, "DD-PBE0": 1.92, "HISS": 2.06, "HSE06, relaxed": 1.86}, "standard_deviation": {"r²SCAN": 0.46, "HSE06": 0.5, "DD-PBE0": 0.55, "HISS": 0.65, "HSE06, relaxed": 0.5}, "least": {"r²SCAN": 0.9, "HSE06": 0.89, "DD-PBE0": 0.87, "HISS": 0.79, "HSE06, relaxed": 0.9}, "most": {"r²SCAN": 2.12, "HSE06": 2.21, "DD-PBE0": 2.32, "HISS": 2.52, "HSE06, relaxed": 2.22}}, "log10 of the rate per second of the lowest hop found at charge +1 (Cl moves to another place), at 100 °C": {"sites": 6, "mean": {"r²SCAN": -10.3, "HSE06": -11.5, "DD-PBE0": -12.3, "HISS": -14.2, "HSE06, relaxed": -11.5}, "standard_deviation": {"r²SCAN": 5.8, "HSE06": 6.4, "DD-PBE0": 7.0, "HISS": 8.4, "HSE06, relaxed": 6.3}}, "log10 of the rate per second of the lowest hop found at charge +1 (Cl moves to another place), at 250 °C": {"sites": 6, "mean": {"r²SCAN": -3.5, "HSE06": -4.3, "DD-PBE0": -4.9, "HISS": -6.3, "HSE06, relaxed": -4.4}, "standard_deviation": {"r²SCAN": 4.1, "HSE06": 4.5, "DD-PBE0": 4.9, "HISS": 6.0, "HSE06, relaxed": 4.5}}, "log10 of the rate per second of the lowest hop found at charge +1 (Cl moves to another place), at 400 °C": {"sites": 6, "mean": {"r²SCAN": 0.3, "HSE06": -0.4, "DD-PBE0": -0.8, "HISS": -1.9, "HSE06, relaxed": -0.4}, "standard_deviation": {"r²SCAN": 3.2, "HSE06": 3.5, "DD-PBE0": 3.8, "HISS": 4.6, "HSE06, relaxed": 3.5}}}